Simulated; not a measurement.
{"material": "amorphous Si₄₄Y₃₁Sc₂₅ oxynitride with 21% N", "family": "silicate, aluminate and oxynitride glasses", "design": {"Al": 0, "Mg": 0, "Sr": 0, "La": 0, "Y": 31, "Sc": 25, "Ta": 0, "Ti": 0, "nitrogen": 21}, "nominal_atomic_percent": {"Si": 17.21, "Y": 12.13, "Sc": 9.78, "O": 48.1, "N": 12.79}, "method": "One small cell of this glass, which a learned potential quenched from the melt. r²SCAN in the DFT code relaxed the atoms without spin, in a cell whose volume the potential had set, and HSE06 was run on the result. A gap lies between a cell's highest filled and lowest empty levels at Γ, so tail and defect states count. The formation energy is from the elements' crystals and O₂ and N₂ molecules, with no correction. The quench is many orders of magnitude faster than any real melt's, and the glass has no hydrogen or pores, so a deposited film may be denser or lighter. This composition may crystallise, unmix or lose nitrogen when it is really melted.", "check_against_measurements": "None of these values has been checked against measurements.", "atoms_in_the_cell": {"N": 10, "O": 37, "Sc": 7, "Si": 14, "Y": 9}, "shows_crystalline_order": false, "formation_energy_ev_per_atom": -2.955, "r2scan_gap_ev": 3.644, "hse06_gap_ev": 4.588, "relaxation": {"converged": true, "steps": 7, "energy_change_ev": -0.104, "largest_force_left_ev_per_angstrom": 0.04}, "structure_from_the_learned_potential": {"cubic_cell_side_angstrom": 9.968, "positions_angstrom": {"N": [[5.895, 6.164, 2.107], [0.053, 2.011, 0.016], [4.539, 5.274, 9.775], [4.227, 0.078, 3.59], [1.628, 9.32, 4.586], [8.333, 0.031, 1.377], [3.361, 7.342, 3.4], [7.082, 7.06, 9.88], [9.601, 0.966, 3.528], [1.932, 4.06, 9.511]], "O": [[9.359, 3.493, 4.61], [0.014, 5.004, 2.364], [8.712, 8.717, 4.731], [0.452, 8.824, 7.297], [2.819, 4.715, 2.036], [2.208, 6.644, 0.528], [0.152, 8.037, 2.74], [9.627, 6.276, 9.701], [5.236, 0.168, 8.51], [5.926, 2.692, 8.085], [6.881, 4.203, 5.849], [7.064, 1.035, 6.515], [0.873, 9.345, 0.151], [4.505, 1.059, 6.237], [6.469, 8.536, 6.685], [1.797, 2.477, 4.435], [5.284, 0.64, 1.158], [8.264, 5.794, 4.059], [1.096, 5.693, 4.515], [3.811, 8.443, 5.752], [1.785, 6.137, 7.582], [9.911, 1.399, 6.163], [2.446, 1.441, 8.636], [2.557, 1.875, 1.165], [4.977, 6.248, 7.073], [6.119, 7.835, 4.042], [7.82, 4.627, 8.825], [4.787, 8.011, 0.122], [8.386, 6.892, 7.408], [4.912, 2.644, 2.975], [3.091, 4.147, 6.968], [2.863, 8.7, 8.303], [6.768, 0.878, 3.429], [4.952, 5.501, 4.468], [7.96, 2.812, 2.149], [0.296, 3.882, 7.4], [8.506, 0.06, 8.778]], "Sc": [[1.602, 6.557, 2.495], [1.074, 7.644, 8.806], [4.918, 4.415, 7.91], [5.8, 9.704, 5.126], [8.587, 9.29, 6.806], [4.678, 8.136, 7.72], [2.905, 2.876, 2.861]], "Si": [[3.193, 8.872, 4.209], [0.107, 9.247, 3.912], [1.712, 2.336, 9.772], [9.525, 0.36, 0.112], [2.964, 5.176, 0.443], [5.231, 1.039, 2.705], [8.2, 6.256, 8.891], [1.699, 4.507, 7.814], [0.264, 2.045, 4.696], [8.219, 1.237, 2.555], [5.533, 6.532, 0.473], [5.636, 1.283, 7.364], [4.977, 6.76, 3.383], [9.706, 4.985, 3.981]], "Y": [[9.237, 4.026, 0.53], [3.303, 9.843, 0.158], [6.709, 9.362, 9.911], [3.035, 6.105, 5.662], [6.538, 4.027, 3.654], [7.94, 7.546, 2.61], [6.897, 6.468, 5.867], [2.037, 0.228, 6.754], [8.27, 3.051, 7.063]]}}, "structure_relaxed_by_dft": {"cubic_cell_side_angstrom": 9.968, "positions_angstrom": {"N": [[5.891, 6.201, 2.097], [0.045, 2.004, 9.959], [4.532, 5.271, 9.785], [4.247, 0.075, 3.622], [1.626, 9.348, 4.591], [8.331, 0.038, 1.372], [3.354, 7.359, 3.4], [7.105, 7.038, 9.874], [9.61, 0.973, 3.515], [1.918, 4.064, 9.528]], "O": [[9.338, 3.494, 4.599], [9.954, 5.039, 2.346], [8.716, 8.742, 4.737], [0.474, 8.803, 7.285], [2.824, 4.706, 2.055], [2.212, 6.632, 0.554], [0.141, 8.054, 2.736], [9.657, 6.268, 9.636], [5.226, 0.167, 8.498], [5.923, 2.695, 8.088], [6.88, 4.174, 5.835], [7.08, 1.013, 6.552], [0.895, 9.349, 0.166], [4.534, 1.059, 6.225], [6.441, 8.517, 6.696], [1.788, 2.516, 4.409], [5.282, 0.619, 1.174], [8.249, 5.78, 4.063], [1.088, 5.683, 4.496], [3.8, 8.445, 5.756], [1.784, 6.143, 7.581], [9.948, 1.414, 6.159], [2.468, 1.449, 8.658], [2.513, 1.875, 1.195], [4.961, 6.229, 7.083], [6.111, 7.816, 4.06], [7.835, 4.63, 8.783], [4.792, 7.997, 0.085], [8.371, 6.918, 7.393], [4.923, 2.634, 2.964], [3.072, 4.136, 6.995], [2.866, 8.714, 8.307], [6.775, 0.887, 3.43], [4.947, 5.507, 4.461], [7.962, 2.83, 2.151], [0.286, 3.905, 7.396], [8.545, 9.951, 8.785]], "Sc": [[1.587, 6.573, 2.489], [1.097, 7.658, 8.811], [4.877, 4.402, 7.935], [5.821, 9.704, 5.142], [8.603, 9.232, 6.828], [4.677, 8.133, 7.721], [2.916, 2.87, 2.857]], "Si": [[3.183, 8.885, 4.215], [0.109, 9.258, 3.906], [1.708, 2.337, 9.78], [9.538, 0.349, 0.119], [2.962, 5.163, 0.461], [5.241, 1.028, 2.717], [8.221, 6.252, 8.867], [1.676, 4.524, 7.833], [0.27, 2.059, 4.688], [8.227, 1.248, 2.551], [5.545, 6.533, 0.453], [5.638, 1.29, 7.371], [4.964, 6.76, 3.377], [9.698, 4.98, 3.963]], "Y": [[9.251, 4.039, 0.5], [3.311, 9.846, 0.154], [6.711, 9.367, 9.893], [3.007, 6.114, 5.676], [6.54, 4.022, 3.663], [7.918, 7.538, 2.623], [6.866, 6.457, 5.874], [2.058, 0.244, 6.761], [8.261, 3.041, 7.067]]}}, "run_times": ["a learned potential's quench at 7 K/ps in LAMMPS, 4 melts to a run, 4 runs (399 to 401 atoms): 4,269 to 4,955 s each on 4 vCPUs (AMD EPYC).", "a learned potential's quench of 6 small cells in LAMMPS (79 atoms): 238 s on 4 vCPUs (AMD EPYC).", "r²SCAN relaxation, 6 runs (77 to 82 atoms): 20 to 61 s each on 16 vCPUs (AMD EPYC, Intel Xeon).", "r²SCAN single point, 6 runs (77 to 82 atoms): 6 to 16 s each on 16 vCPUs (AMD EPYC, Intel Xeon).", "HSE06 single point, 6 runs (77 to 82 atoms): 16 to 40 s each on 16 vCPUs (AMD EPYC, Intel Xeon)."]}